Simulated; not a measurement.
{"formula": "ZrSb(PO4)3", "space_group": "R3c", "property": "infrared spectrum", "method": {"name": "r²SCAN, from the harmonic vibrations at Γ and the Born charges", "program": "dft", "known_error": "In our tests of r²SCAN on 200 measured infrared and Raman lines of 41 crystals, half of the frequencies were within 1.6% and nine in ten within 7%, soft ones worst, but no intensity was compared with a measurement."}, "notes": ["By symmetry, the optical modes are 16A1 + 33E, seen in both Raman and infrared spectra; and 17A2, seen in neither.", "Only a few kinds of bond are examined in naming a mode's motion, so it may also stretch others.", "The lines are at their harmonic, transverse frequencies, and a negative one is imaginary. Stability away from Γ wasn't calculated. Intensities are areas, averaged over directions and for a mole of the formula as it's written. A relative one has the largest as 100, and is null where symmetry forbids the line. Brackets give the direction of the field that is absorbed. Only the main shares of the kinetic energy are given.", "The values leave out spin–orbit coupling.", "The remaining notes are on the crystal's structure and ground state.", "The gap in r²SCAN is typically 20 to 30% too narrow, by our tests."], "caution": "Some of these results are doubtful; see the notes after them.", "values": {"infrared_active_lines": 49, "strongest_line_cm-1": null, "as_calculated_for_the_unstable_structure": {"strongest_line_cm-1": 1081, "its_intensity_km_per_mol": 2643, "total_intensity_km_per_mol": 18612, "highest_polar_longitudinal_frequency_cm-1": 1277, "lines": [{"frequency_cm-1": -44, "symmetry": "A2", "relative_intensity": null, "raman_active": false, "kinetic_energy": "O 97%", "motion": "turns PO₄ groups"}, {"frequency_cm-1": -27, "symmetry": "E (⊥ c)", "relative_intensity": 0, "raman_active": true, "kinetic_energy": "O 91%", "motion": "turns PO₄ groups"}, {"frequency_cm-1": 94, "symmetry": "E (⊥ c)", "relative_intensity": 0, "raman_active": true, "kinetic_energy": "O 89%", "motion": "turns PO₄ groups"}, {"frequency_cm-1": 100, "symmetry": "A1 (∥ c)", "relative_intensity": 0, "raman_active": true, "kinetic_energy": "O 75%", "motion": "turns PO₄ groups"}, {"frequency_cm-1": 110, "symmetry": "E (⊥ c)", "relative_intensity": 0, "raman_active": true, "kinetic_energy": "O 85%", "motion": "turns PO₄ groups"}, {"frequency_cm-1": 134, "symmetry": "A1 (∥ c)", "relative_intensity": 0, "raman_active": true, "kinetic_energy": "O 51%, P 21%, Zr 20%", "motion": "shifts PO₄ groups"}, {"frequency_cm-1": 138, "symmetry": "E (⊥ c)", "relative_intensity": 0, "raman_active": true, "kinetic_energy": "O 46%, P 19%, Sb 18%", "motion": "shifts PO₄ groups"}, {"frequency_cm-1": 148, "symmetry": "A2", "relative_intensity": null, "raman_active": false, "kinetic_energy": "O 53%, P 22%, Sb 16%"}, {"frequency_cm-1": 154, "symmetry": "A1 (∥ c)", "relative_intensity": 0, "raman_active": true, "kinetic_energy": "O 97%", "motion": "turns PO₄ groups"}, {"frequency_cm-1": 160, "symmetry": "E (⊥ c)", "relative_intensity": 0, "raman_active": true, "kinetic_energy": "O 49%, Zr 21%, P 21%", "motion": "shifts PO₄ groups"}, {"frequency_cm-1": 167, "symmetry": "A2", "relative_intensity": null, "raman_active": false, "kinetic_energy": "O 72%, Zr 19%", "motion": "turns PO₄ groups"}, {"frequency_cm-1": 169, "symmetry": "E (⊥ c)", "relative_intensity": 2, "raman_active": true, "kinetic_energy": "O 48%, Zr 24%"}, {"frequency_cm-1": 184, "symmetry": "A1 (∥ c)", "relative_intensity": 0, "raman_active": true, "kinetic_energy": "O 62%, P 20%", "motion": "shifts PO₄ groups"}, {"frequency_cm-1": 187, "symmetry": "E (⊥ c)", "relative_intensity": 2, "raman_active": true, "kinetic_energy": "O 80%", "motion": "turns PO₄ groups"}, {"frequency_cm-1": 198, "symmetry": "A2", "relative_intensity": null, "raman_active": false, "kinetic_energy": "O 72%, Sb 20%"}, {"frequency_cm-1": 202, "symmetry": "E (⊥ c)", "relative_intensity": 4, "raman_active": true, "kinetic_energy": "O 76%"}, {"frequency_cm-1": 232, "symmetry": "E (⊥ c)", "relative_intensity": 4, "raman_active": true, "kinetic_energy": "O 89%", "motion": "turns PO₄ groups"}, {"frequency_cm-1": 233, "symmetry": "A1 (∥ c)", "relative_intensity": 16, "raman_active": true, "kinetic_energy": "O 74%, Zr 16%", "motion": "turns PO₄ groups"}, {"frequency_cm-1": 238, "symmetry": "A2", "relative_intensity": null, "raman_active": false, "kinetic_energy": "O 56%, Zr 25%"}, {"frequency_cm-1": 243, "symmetry": "E (⊥ c)", "relative_intensity": 8, "raman_active": true, "kinetic_energy": "O 48%, Sb 40%"}, {"frequency_cm-1": 251, "symmetry": "A2", "relative_intensity": null, "raman_active": false, "kinetic_energy": "O 45%, Sb 30%, Zr 21%"}, {"frequency_cm-1": 271, "symmetry": "E (⊥ c)", "relative_intensity": 0, "raman_active": true, "kinetic_energy": "O 61%, Zr 16%"}, {"frequency_cm-1": 286, "symmetry": "E (⊥ c)", "relative_intensity": 23, "raman_active": true, "kinetic_energy": "O 53%, Zr 39%"}, {"frequency_cm-1": 302, "symmetry": "A1 (∥ c)", "relative_intensity": 14, "raman_active": true, "kinetic_energy": "O 75%, Zr 23%"}, {"frequency_cm-1": 307, "symmetry": "A2", "relative_intensity": null, "raman_active": false, "kinetic_energy": "O 71%", "motion": "shifts PO₄ groups"}, {"frequency_cm-1": 316, "symmetry": "E (⊥ c)", "relative_intensity": 37, "raman_active": true, "kinetic_energy": "O 74%, Zr 17%"}, {"frequency_cm-1": 338, "symmetry": "E (⊥ c)", "relative_intensity": 9, "raman_active": true, "kinetic_energy": "O 93%"}, {"frequency_cm-1": 357, "symmetry": "A2", "relative_intensity": null, "raman_active": false, "kinetic_energy": "O 87%"}, {"frequency_cm-1": 362, "symmetry": "E (⊥ c)", "relative_intensity": 1, "raman_active": true, "kinetic_energy": "O 93%"}, {"frequency_cm-1": 366, "symmetry": "A1 (∥ c)", "relative_intensity": 12, "raman_active": true, "kinetic_energy": "O 87%", "motion": "bends PO₄ groups"}, {"frequency_cm-1": 400, "symmetry": "E (⊥ c)", "relative_intensity": 0, "raman_active": true, "kinetic_energy": "O 95%", "motion": "bends PO₄ groups"}, {"frequency_cm-1": 405, "symmetry": "E (⊥ c)", "relative_intensity": 14, "raman_active": true, "kinetic_energy": "O 89%", "motion": "bends PO₄ groups"}, {"frequency_cm-1": 413, "symmetry": "A1 (∥ c)", "relative_intensity": 2, "raman_active": true, "kinetic_energy": "O 95%", "motion": "bends PO₄ groups"}, {"frequency_cm-1": 421, "symmetry": "E (⊥ c)", "relative_intensity": 3, "raman_active": true, "kinetic_energy": "O 93%", "motion": "bends PO₄ groups"}, {"frequency_cm-1": 424, "symmetry": "A2", "relative_intensity": null, "raman_active": false, "kinetic_energy": "O 93%", "motion": "bends PO₄ groups"}, {"frequency_cm-1": 434, "symmetry": "E (⊥ c)", "relative_intensity": 0, "raman_active": true, "kinetic_energy": "O 95%", "motion": "bends PO₄ groups"}, {"frequency_cm-1": 438, "symmetry": "A1 (∥ c)", "relative_intensity": 2, "raman_active": true, "kinetic_energy": "O 92%", "motion": "bends PO₄ groups"}, {"frequency_cm-1": 442, "symmetry": "A2", "relative_intensity": null, "raman_active": false, "kinetic_energy": "O 85%", "motion": "bends PO₄ groups"}, {"frequency_cm-1": 538, "symmetry": "E (⊥ c)", "relative_intensity": 0, "raman_active": true, "kinetic_energy": "O 53%, P 45%", "motion": "bends PO₄ groups"}, {"frequency_cm-1": 547, "symmetry": "E (⊥ c)", "relative_intensity": 0, "raman_active": true, "kinetic_energy": "O 54%, P 46%", "motion": "bends PO₄ groups"}, {"frequency_cm-1": 547, "symmetry": "A1 (∥ c)", "relative_intensity": 0, "raman_active": true, "kinetic_energy": "O 49%, P 42%", "motion": "bends PO₄ groups"}, {"frequency_cm-1": 552, "symmetry": "A2", "relative_intensity": null, "raman_active": false, "kinetic_energy": "O 54%, P 46%", "motion": "bends PO₄ groups"}, {"frequency_cm-1": 564, "symmetry": "E (⊥ c)", "relative_intensity": 0, "raman_active": true, "kinetic_energy": "O 53%, P 38%", "motion": "bends PO₄ groups"}, {"frequency_cm-1": 577, "symmetry": "A2", "relative_intensity": null, "raman_active": false, "kinetic_energy": "O 54%, P 45%", "motion": "bends PO₄ groups"}, {"frequency_cm-1": 588, "symmetry": "E (⊥ c)", "relative_intensity": 1, "raman_active": true, "kinetic_energy": "O 49%, P 41%", "motion": "bends PO₄ groups"}, {"frequency_cm-1": 591, "symmetry": "A1 (∥ c)", "relative_intensity": 1, "raman_active": true, "kinetic_energy": "O 49%, P 42%", "motion": "bends PO₄ groups"}, {"frequency_cm-1": 615, "symmetry": "A1 (∥ c)", "relative_intensity": 7, "raman_active": true, "kinetic_energy": "O 59%, P 40%", "motion": "bends PO₄ groups"}, {"frequency_cm-1": 629, "symmetry": "E (⊥ c)", "relative_intensity": 0, "raman_active": true, "kinetic_energy": "O 60%, P 38%", "motion": "bends PO₄ groups"}, {"frequency_cm-1": 654, "symmetry": "E (⊥ c)", "relative_intensity": 2, "raman_active": true, "kinetic_energy": "O 61%, P 33%", "motion": "bends PO₄ groups"}, {"frequency_cm-1": 660, "symmetry": "A2", "relative_intensity": null, "raman_active": false, "kinetic_energy": "O 61%, P 31%", "motion": "bends PO₄ groups"}, {"frequency_cm-1": 926, "symmetry": "E (⊥ c)", "relative_intensity": 1, "raman_active": true, "kinetic_energy": "O 67%, P 33%", "motion": "stretches P–O antisymmetrically"}, {"frequency_cm-1": 979, "symmetry": "E (⊥ c)", "relative_intensity": 83, "raman_active": true, "kinetic_energy": "O 69%, P 31%", "motion": "stretches P–O antisymmetrically"}, {"frequency_cm-1": 986, "symmetry": "A1 (∥ c)", "relative_intensity": 73, "raman_active": true, "kinetic_energy": "O 71%, P 29%", "motion": "stretches P–O antisymmetrically"}, {"frequency_cm-1": 1035, "symmetry": "E (⊥ c)", "relative_intensity": 40, "raman_active": true, "kinetic_energy": "O 71%, P 29%", "motion": "stretches P–O antisymmetrically"}, {"frequency_cm-1": 1049, "symmetry": "A2", "relative_intensity": null, "raman_active": false, "kinetic_energy": "O 75%, P 24%", "motion": "stretches P–O antisymmetrically"}, {"frequency_cm-1": 1051, "symmetry": "E (⊥ c)", "relative_intensity": 88, "raman_active": true, "kinetic_energy": "O 73%, P 26%", "motion": "stretches P–O antisymmetrically"}, {"frequency_cm-1": 1074, "symmetry": "E (⊥ c)", "relative_intensity": 12, "raman_active": true, "kinetic_energy": "O 79%, P 21%", "motion": "stretches P–O"}, {"frequency_cm-1": 1081, "symmetry": "E (⊥ c)", "relative_intensity": 100, "raman_active": true, "kinetic_energy": "O 76%, P 23%", "motion": "stretches P–O"}, {"frequency_cm-1": 1088, "symmetry": "A1 (∥ c)", "relative_intensity": 56, "raman_active": true, "kinetic_energy": "O 64%, P 36%", "motion": "stretches P–O antisymmetrically"}, {"frequency_cm-1": 1100, "symmetry": "A2", "relative_intensity": null, "raman_active": false, "kinetic_energy": "O 87%", "motion": "stretches P–O"}, {"frequency_cm-1": 1111, "symmetry": "A1 (∥ c)", "relative_intensity": 20, "raman_active": true, "kinetic_energy": "O 92%", "motion": "stretches P–O"}, {"frequency_cm-1": 1118, "symmetry": "E (⊥ c)", "relative_intensity": 31, "raman_active": true, "kinetic_energy": "O 75%, P 25%", "motion": "stretches P–O"}, {"frequency_cm-1": 1129, "symmetry": "E (⊥ c)", "relative_intensity": 14, "raman_active": true, "kinetic_energy": "O 74%, P 25%", "motion": "stretches P–O"}, {"frequency_cm-1": 1180, "symmetry": "A2", "relative_intensity": null, "raman_active": false, "kinetic_energy": "O 70%, P 30%", "motion": "stretches P–O antisymmetrically"}, {"frequency_cm-1": 1243, "symmetry": "A1 (∥ c)", "relative_intensity": 15, "raman_active": true, "kinetic_energy": "O 71%, P 29%", "motion": "stretches P–O antisymmetrically"}, {"frequency_cm-1": 1292, "symmetry": "A2", "relative_intensity": null, "raman_active": false, "kinetic_energy": "O 66%, P 34%", "motion": "stretches P–O antisymmetrically"}]}}, "structure": {"cell": {"a": 8.722, "c": 22.303}, "sites": [["Zr", "6a", 0, 0, 0.0009], ["Sb", "6a", 0, 0, 0.2173], ["P", "18b", 0.0627, 0.3733, 0.2795], ["O", "18b", 0.0122, 0.1914, 0.5583], ["O", "18b", 0.0592, 0.1956, 0.2725], ["O", "18b", 0.1318, 0.4555, 0.6232], ["O", "18b", 0.1815, 0.4547, 0.336]], "relaxed_in": "r²SCAN", "starting_structure": "a guess, made by putting other elements into another crystal's structure, and relaxing or resizing it with learned potentials"}, "ground_state": {"method": "r²SCAN", "program": "dft", "energy_above_hull_meV_per_atom": 3, "magnetic_order": "none"}, "notes_on_the_results": {"notes": ["The second strongest line, at 1051 cm⁻¹, is 88% as strong as the strongest, so a small error could make them change places. No line or strength counts as a value, since the structure is unstable.", "The Born charges, as means over directions and each element's atoms, are 5.63 for Zr, 5.18 for Sb, 4.18 for P and −1.95 for O. A line's dipole needn't follow from the mean Born charges, since their principal values run from −4.26 to −0.94 for O.", "An imaginary frequency means that in r²SCAN the crystal would distort along that vibration. Moving the atoms along the vibration at 44i cm⁻¹ would lower the space group to R3."]}, "run_times": {"this_property": ["r²SCAN DFPT Γ-point phonons, permittivity and Born charges with their ground state (34 atoms, 25 k-points, further k-points of its own for the field's response): 2.1 min on 16 vCPUs (Intel Xeon)."]}}